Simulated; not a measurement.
{"material": "P-3m1 Bi₄GeTe₇(0001) on P6₃mc CdSe(0001)A", "family": "junctions of semiconductors and insulators", "design": {"substrate": "CdSe", "film": "Bi4GeTe7", "fit": 1}, "method": "Our DFT code. r²SCAN+rVV10 with PAW at 480 eV and a dipole correction, on two stoichiometric slabs that meet at one interface, in vacuum. A metal's slab is about 12 Å thick, and another's about 18 to 22 Å, or less in the densest crystals. The learned potential PET-MAD, with D3, thins the strained film, relaxes each slab's far face, and searches the placings of a few stored endings. It moves a magnetic metal, and some other magnets, only as a whole, and those thin as a usual metal does. For up to three pairs of endings, DFT then relaxes up to 6 Å on each side of the interface, with the rest of the film rigid, and the same atoms of each slab alone. The values are those of the pair with the highest work of separation less the cost of its two cuts, which is the potential's less what the bare slabs gain in DFT. Band edges are the unstrained bulk crystals' in HSE06, plus spin–orbit shifts from r²SCAN in VASP where an element is as heavy as Cu (in a magnet, only with Se, Br, Te or I). They are lined up by the atoms' potentials in each slab's middle, and followed to the interface along any field there. Where a metal's carriers enter r²SCAN's own bands, they are read just behind the relaxed atoms. The crystals were relaxed once beforehand in VASP's r²SCAN+rVV10, and PET-MAD ranked their faces.", "check_against_measurements": {"summary": "The valence offsets were compared with published measurements on 103 pairs, whatever face was measured, and the conduction offsets on 40, many of them derived from measured gaps. They were 0.91 and 0.93 eV off (root mean square). Half of the valence offsets were within 0.38 eV, but 19 missed by over 1 eV, and the worst by 3.9 eV. Sorted afterwards, those with a face that is said to be made neutral by a partly filled plane, or with a warning of a field, did no better than predicting no change, and those with a gap of over 6 eV were about 1.2 eV off. The work and the dipole are unchecked. About a fifth of the library was added after this comparison: most of its magnets, ordered alloys and semimetals, every crystal of over 24 atoms, and those with Pr, Nd or a noble gas.", "properties": {"valence offset": {"bar": "missed, with a mean error in a change of 0.92 eV, against a bar of 0.35 and 1.76 for predicting no change", "least_change_taken_as_resolved": "0.95 eV"}, "conduction offset": {"bar": "missed, with a mean error in a change of 0.70 eV, against a bar of 0.35 and 1.42 for predicting no change", "least_change_taken_as_resolved": "0.95 eV"}}}, "no_result": "The band edges of bulk Bi₄GeTe₇ couldn't be calculated, so no DFT was run on the interface. The electrons did not reach self-consistency.", "run_times": ["structure search with the learned potential PET-MAD and D3 (104 atoms): 178 s on 16 vCPUs (Intel Xeon).", "r²SCAN+rVV10 potentials and edges of a bulk crystal in our DFT code, 2 runs (4 to 12 atoms): 6 to 7 s each on 16 vCPUs (AMD EPYC).", "HSE06 band edges of a bulk crystal in our DFT code, 2 runs (4 to 12 atoms): 26 to 29 s each on 16 vCPUs (AMD EPYC, Intel Xeon)."]}